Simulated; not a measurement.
{"series": "Adsorption of the methylaluminium chlorides on amorphous SiO₂ with 2.1 OSiMe₃ and 2.1 OH per nm²", "what_changes": "the number of Cl", "about": "These values are gathered from the members' own records, and the series may have further members that aren't given here. A pair of members is compared in the methods that have both. The methods disagree on it if two put it in opposite orders, each by more than any stated margin, and it's otherwise too close to tell if one is within that margin. Signs are counted likewise. A percentage is null where the mean size is within the margin. Agreement between methods doesn't show that they're right.", "quantities": [{"quantity": "adsorption energy, in eV", "methods_and_checks": ["Plane-wave PAW DFT, with one adsorbate in a periodic slab's cell. A learned potential proposed the poses, r²SCAN+rVV10 relaxed the best, and the other functionals took its lowest structure, which they relaxed again on metals and left as it was elsewhere, so another form may be lower in them. Each value is for the lowest structure found in which the adsorbate stays whole, counted from the clean slab and the free adsorbate, and is negative for binding. A member that reacted in every start, or in effect in its lowest structure, is missing. Reactions weren't searched for and no barrier was calculated, so a member with no remark on a lower product may be only metastable too. Members can also differ in their cell, as each one's coverage shows, and unlike surfaces in their slab's thickness and in how fully they're ended."], "members": [{"member": "AlMe3", "note": "0.7 per nm²; Al bonded to the surface's O at 2.01 Å, reaching below the outermost atoms; counted from a metastable form of the clean slab; counted from the monomer, though its vapour can be largely dimers; its class is unchecked against measurements; its own record has a doubt", "r²SCAN+rVV10": -1.13, "rev-vdW-DF2": -0.93, "RPBE-D3": -0.88, "HSE06-D3": -1.12, "ωB97M-V": -1.16}, {"member": "AlMe2Cl", "note": "0.7 per nm²; Al bonded to the surface's O at 1.95 Å, reaching below the outermost atoms; counted from a metastable form of the clean slab; counted from the monomer, though its vapour can be largely dimers; its class is unchecked against measurements; its own record has a doubt", "r²SCAN+rVV10": -1.36, "rev-vdW-DF2": -1.17, "RPBE-D3": -1.12, "HSE06-D3": -1.4, "ωB97M-V": -1.4}, {"member": "AlCl3", "note": "0.7 per nm²; Al bonded to the surface's O at 1.85 Å, hydrogen-bonded, reaching below the outermost atoms; counted from a metastable form of the clean slab; counted from the monomer, though its vapour can be largely dimers; its class is unchecked against measurements; its own record has a doubt", "r²SCAN+rVV10": -1.76, "rev-vdW-DF2": -1.47, "RPBE-D3": -1.29, "HSE06-D3": -1.77, "ωB97M-V": -1.81}], "agreement": {"margin": 0.05, "all methods": {"on_each_member's_sign": {"agree": 3, "disagree": 0}, "on_each_pair's_order": {"agree": 3, "disagree": 0}}, "rev-vdW-DF2 against r²SCAN+rVV10": {"on_each_member's_sign": {"agree": 3, "disagree": 0}, "on_each_pair's_order": {"agree": 3, "disagree": 0}, "mean_difference": 0.227, "mean_absolute_difference_as_percent_of_the_mean_size": 16.0, "mean_absolute_difference_in_changes_between_members_as_percent_of_their_mean_size": 15.9}, "RPBE-D3 against r²SCAN+rVV10": {"on_each_member's_sign": {"agree": 3, "disagree": 0}, "on_each_pair's_order": {"agree": 3, "disagree": 0}, "mean_difference": 0.32, "mean_absolute_difference_as_percent_of_the_mean_size": 22.6, "mean_absolute_difference_in_changes_between_members_as_percent_of_their_mean_size": 36.5}, "HSE06-D3 against r²SCAN+rVV10": {"on_each_member's_sign": {"agree": 3, "disagree": 0}, "on_each_pair's_order": {"agree": 3, "disagree": 0}, "mean_difference": -0.0133, "mean_absolute_difference_as_percent_of_the_mean_size": 1.4, "mean_absolute_difference_in_changes_between_members_as_percent_of_their_mean_size": 7.9}, "ωB97M-V against r²SCAN+rVV10": {"on_each_member's_sign": {"agree": 3, "disagree": 0}, "on_each_pair's_order": {"agree": 3, "disagree": 0}, "mean_difference": -0.04, "mean_absolute_difference_as_percent_of_the_mean_size": 2.8, "mean_absolute_difference_in_changes_between_members_as_percent_of_their_mean_size": 3.2}}}]}